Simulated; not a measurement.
{"formula": "LaIr2Al10", "space_group": "Cmcm", "property": "Bader charges", "method": {"name": "r²SCAN, with Bader's analysis of the density", "program": "our DFT code", "known_error": "In our tests on over 100 crystals, our DFT code's and VASP's mean charges of an element differed by 0.01 e in the median, and by about 0.3 e at most, in perchlorates, where our DFT code's match a calculation with all the electrons."}, "notes": ["Sites are numbered by element in the order of the structure's list, and are given only where an element's atoms differ by 0.05 e or more.", "A Bader charge is not an oxidation state: in a salt it's usually smaller, and in an alloy it also counts how the atoms share the space.", "Our own script averages the atoms' charges, and gives any maximum of the density on a bond between two like atoms of a non-metal or metalloid to those atoms.", "Electrons between the atoms, as in an electride, count as an atom's unless the density has a maximum there.", "The values leave out spin–orbit coupling."], "structure": {"cell": {"a": 9.056, "b": 10.329, "c": 9.162}, "sites": [["La", "4c", 0, 0.1246, 0.25], ["Ir", "8d", 0.25, 0.25, 0], ["Al", "8e", 0.2226, 0, 0], ["Al", "8f", 0, 0.1602, 0.6041], ["Al", "8f", 0, 0.3803, 0.054], ["Al", "8g", 0.1456, 0.628, 0.25], ["Al", "8g", 0.2294, 0.3691, 0.25]], "relaxed_in": "r²SCAN", "starting_structure": "a guess, made by putting other elements into another crystal's structure, and relaxing or resizing it with learned potentials"}, "values": {"mean_charges_e": {"La": 1.27, "Ir": -5.37, "Al": 0.95}, "charges_of_unlike_sites_e": {"Al1": 1.22, "Al2": 0.88, "Al3": 0.92, "Al4": 0.76, "Al5": 0.96}, "mean_basin_volumes_Å3": {"La": 20.9, "Ir": 38.5, "Al": 11.6}}, "ground_state": {"method": "r²SCAN", "program": "our DFT code", "energy_above_hull_meV_per_atom": 0, "magnetic_order": "none"}, "run_times": {"this_property": ["Our DFT code, r²SCAN single point with Bader charges (26 atoms, 240 k-points): 45 s on 16 vCPUs (AMD EPYC)."]}}